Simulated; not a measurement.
{"property": "local vibrational modes of a defect", "host": "crystalline InGaZnO₄, with Ga and Zn ordered in rows", "formula": "InGaZnO4", "defect": "N on a site of O", "symbol": "N_O", "charge": "+4", "space_group_of_the_host": "P2/m", "series": ["Local modes of an atom on a site of O in crystalline InGaZnO₄, with Ga and Zn ordered in rows", "Local modes of N_O in crystalline InGaZnO₄, with Ga and Zn ordered in rows, by charge", "Local modes of N_O(+4) across hosts"], "method": "Every value is calculated by DFT, and not measured, in the plane-wave PAW program VASP 6.6.1, and is in the meta-GGA r²SCAN unless it's under another method's name. The cell has 84 sites, on the lattice of r²SCAN in our DFT code, with one mean-value k-point, a cutoff of 500 eV and the PAW files Ga_d_GW, In_d, N_GW_new, O_GW_new and Zn_GW. Its charge has a uniform background, and its forces no correction for that. Each run began with a rough one in PBEsol, from neutral atoms, whose mismatch in charge can set off a BRMIX warning there. The form and spin that it starts from were the lowest at this charge in HSE06, in a search of many sites, shapes and spins in our DFT code, on an earlier build, in which this charge is stable for some Fermi levels. That leaves out states whose carrier spreads into the host's bands. Such a search misses a lower form in about 4% of cases. r²SCAN relaxed that start, and moved the light atom (N#1) by ±0.02 Å along three axes. The other force constants began as the perfect supercell's in r²SCAN, with guessed springs for new bonds. Those that a local mode needs were then calculated, by further moves along it, until at least 95% of it lay along calculated moves. That analysis is by our own code. To compare methods, the screened hybrid HSE06 and the GGAs PBEsol and RPBE were each set to relax the defect in that cell, and to move it there along the highest of those modes, up to three (only the highest of a degenerate set), allowing for a small change in their shape. All keep that one lattice. Each method's own would change its values. There is no dispersion term, spin–orbit coupling, temperature or zero-point expansion of the lattice.", "lab_check": "For modes of heavier atoms, r²SCAN passed a check against 45 measured lines in semiconductors, with none in an oxide. It found no mode for one. Its harmonic values of the rest were 2.0% off on average and 9% at worst, and its changes between defects in one host were 8% off, with the right sign in 269 of the 270 that were over 3%. HSE06 was about 2% off, and PBEsol and RPBE 3 to 4% too low. Over both H and heavier atoms, 45 isotope shifts were 4.6% off. Most of the measured lines were read in abstracts, reviews and tables, and no mode in a gap of the host's bands was among them.", "known_error": "In 95 defects in oxides, nitrides and other crystals with wide gaps, a cell of about twice this size changed local modes by 0.5% on average and 2.6% at most, but for one that relaxed otherwise. A 2×2×2 k-mesh changed those of about 120 defects by 0.2% on average and 3% at most. Harder PAW files at 950 eV changed 115 defects' modes by 0.5% on average and 7% at most. Moving every atom changed three defects' by at most 0.2%. A mode near a band's edge can count as local in one cell and not in another, and one can be missed if it's weakly localised, above all in a gap, or if it lies mostly on a displaced neighbour. Under 1,000 cm⁻¹ HSE06's values, which come from its forces, are now and then rough. ", "definitions": "A local mode here lies outside the perfect crystal's phonon bands (over 1% above their top, or in a gap and 2.5% clear of them), and has at least 30% of its kinetic energy on the light atoms and their neighbours. The defect's other atoms may have modes of their own, which are given apart, and only where they were calculated and lie over 2% above the bands. The point group is that of the atoms within about 3 Å of the defect, to 0.05 Å. Modes that it makes degenerate are given as one, at their mean, since the cell's shape and its k-points can split them, and can lower the point group too. Wavenumbers are harmonic unless they're called anharmonic, and are for each element's commonest isotope. Whether a mode shows in infrared absorption or Raman scattering isn't calculated. A light atom's force constants and own wavenumbers are with every other atom held, along its three principal axes, and aren't lines of a spectrum. Its quartiles are those of the wavenumbers among which its kinetic energy along that axis is shared once all atoms move. Inside the host's bands these are rough, since they rest mostly on the perfect crystal's force constants, and are no sharp lines. A small v is a vacancy.", "notes": ["In the search this charge was not stable in r²SCAN, so it may not occur in equilibrium.", "The partly guessed force constants suggest a further mode above the host's bands, on the defect's other atoms. It wasn't calculated, and may be false."], "structure_in_r²SCAN": {"shape": "One N lies between the sites, with 2 O at 1.35 to 1.38 Å and 1 In at 2.31 Å. A 4-fold site of O is empty, 1.99 Å from the N. Of the host's other atoms, these have drawn together: O–In from 3.38 to 2.27 Å.", "point_group": "C1", "atoms_Å": {"N#1": "0.000 0.000 0.000", "O#2": "0.973 0.919 -0.144", "O#3": "-0.477 0.129 1.291", "In#4": "-0.873 0.209 -2.127", "O#5": "0.923 -2.605 1.258"}, "largest_force_left_eV/Å": 0.006}, "electrons_in_r²SCAN": {"net_spin_μB": 1, "moments_in_the_atoms'_spheres_μB": {"N#1": 0.52, "O#2": 0.14, "O#3": 0.08}, "least_gap_within_one_spin_at_the_k_point_eV": 2.14, "energies_of_other_net_spins_above_it_unrelaxed_eV": {"3 μB": 2.57}}, "top_of_the_host's_phonon_bands_in_r²SCAN": "697 cm⁻¹, from the force constants of a perfect cell of 168 sites. Those lack the long-range field of the longest longitudinal optical waves, which may lie higher, or in a gap. Without that field a gap among the optical bands can also close, and a mode in it then isn't listed.", "local_modes": [{"r²SCAN_wavenumber_cm⁻¹": 1103, "degeneracy": 1, "lies": "58% above the host's phonon bands", "shares_of_its_kinetic_energy": {"N#1": 0.61, "O#2": 0.29, "O#3": 0.09}, "moves_for_a_longest_of_1": {"N#1": "-0.49 -0.67 -0.55", "O#2": "0.44 0.47 0.06", "O#3": "-0.02 0.12 0.34"}, "changes_of_bonds_with_those_moves": {"N#1–O#2": 1.38, "N#1–O#3": 0.75, "N#1–In#4": -0.65}, "isotopes_in_r²SCAN": [{"change": "¹⁵N in place of ¹⁴N at N#1", "wavenumber_cm⁻¹": 1080, "shift_cm⁻¹": -22.6}, {"change": "¹⁸O in place of ¹⁶O at O#2", "wavenumber_cm⁻¹": 1086, "shift_cm⁻¹": -17.2}], "by_method_cm⁻¹": {"r²SCAN": 1103, "HSE06": 1189, "PBEsol": 1093, "RPBE": 1073}, "methods'_range_as_%_of_their_mean": 10.4}, {"r²SCAN_wavenumber_cm⁻¹": 925, "degeneracy": 1, "lies": "33% above the host's phonon bands", "motion": "N#1 moves to and fro between O#2 and O#3, lengthening one distance as it shortens the other: an asymmetric stretch.", "shares_of_its_kinetic_energy": {"N#1": 0.62, "O#3": 0.2, "O#2": 0.14}, "moves_for_a_longest_of_1": {"N#1": "0.52 0.17 -0.83", "O#2": "-0.34 -0.26 0.15", "O#3": "-0.16 0.09 0.50"}, "changes_of_bonds_with_those_moves": {"N#1–O#2": -1.02, "N#1–O#3": 1.48, "N#1–In#4": -0.6}, "isotopes_in_r²SCAN": [{"change": "¹⁵N in place of ¹⁴N at N#1", "wavenumber_cm⁻¹": 906, "shift_cm⁻¹": -19.4}], "by_method_cm⁻¹": {"r²SCAN": 925, "HSE06": 1033, "PBEsol": 936, "RPBE": 896}, "methods'_range_as_%_of_their_mean": 14.5}, {"r²SCAN_wavenumber_cm⁻¹": 753, "degeneracy": 1, "lies": "8% above the host's phonon bands", "motion": "It's mostly a motion of other atoms, with under a tenth of its kinetic energy on N#1.", "shares_of_its_kinetic_energy": {"O#3": 0.45, "O#2": 0.35, "N#1": 0.05}, "moves_for_a_longest_of_1": {"N#1": "0.20 0.24 0.21", "O#2": "0.47 0.14 -0.74", "O#3": "-0.70 -0.52 0.48", "O#5": "-0.10 0.00 0.02"}, "changes_of_bonds_with_those_moves": {"N#1–O#2": 0.23, "N#1–O#3": 0.5, "N#1–In#4": 0.25}, "isotopes_in_r²SCAN": [{"change": "¹⁵N in place of ¹⁴N at N#1", "wavenumber_cm⁻¹": 751, "shift_cm⁻¹": -1.5}], "by_method_cm⁻¹": {"r²SCAN": 753, "HSE06": 785, "PBEsol": 740, "RPBE": 733}, "methods'_range_as_%_of_their_mean": 7.0}], "light_atoms_in_r²SCAN": [{"atom": "N#1", "neighbours_Å": {"O#2": 1.346, "O#3": 1.382, "In#4": 2.308}, "principal_axes": [{"axis": "0.40 0.60 0.69", "force_constant_eV/Å²": 42.7, "own_wavenumber_cm⁻¹": 910, "quartiles_cm⁻¹": [390, 1100, 1100]}, {"axis": "0.65 0.34 -0.68", "force_constant_eV/Å²": 28.3, "own_wavenumber_cm⁻¹": 741, "quartiles_cm⁻¹": [220, 930, 930]}, {"axis": "0.64 -0.72 0.26", "force_constant_eV/Å²": 6.11, "own_wavenumber_cm⁻¹": 345, "quartiles_cm⁻¹": [260, 290, 430]}]}], "bonds_by_method_Å": {"mean from N#1 to O#2 and O#3": {"r²SCAN": 1.364, "HSE06": 1.343, "PBEsol": 1.36, "RPBE": 1.373}}, "host_crystal": {"primitive_cell_Å": ["6.6346 0.0248 0.0275", "-1.6479 2.8543 0.0000", "1.6985 0.9806 8.6074"], "supercell_matrices": {"84 sites": [[1, 2, -1], [0, -2, -1], [-1, 2, 0]]}}, "run_times": ["r²SCAN relaxation, force constants and local modes, in VASP, in the small cell (84 atoms): 9,078 s on 16 vCPUs (AMD EPYC).", "HSE06 relaxation and displacements, in VASP, in the small cell (84 atoms): 16,335 s on 32 vCPUs (Intel Xeon).", "PBEsol relaxation and displacements, in VASP, in the small cell (84 atoms): 2,520 s on 16 vCPUs (AMD EPYC).", "RPBE relaxation and displacements, in VASP, in the small cell (84 atoms): 3,713 s on 16 vCPUs (AMD EPYC).", "r²SCAN single point at another spin, in VASP, in the small cell (84 atoms): 419 s on 16 vCPUs (AMD EPYC)."]}